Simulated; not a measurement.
{"formula": "FrBiF6", "space_group": "R-3", "property": "orbital make-up of the electronic states", "method": {"name": "r²SCAN, with Löwdin's projections of the states", "program": "our DFT code", "known_error": "In our tests on 61 crystals, our DFT code and VASP agreed within 0.05 eV on a centre and 1 point on a share nine times in ten, but another choice of orbitals often changes a share by 10 to 60% of itself, and typically moves a centre by 0.1 eV, or by 0.3 for an early metal's d and 0.7 for a metal's p."}, "notes": ["Our DFT code projects the states on free atoms' orbitals, made orthogonal by Löwdin's method, and our own script averages over energy, so counts and shares are approximate.", "A shell's centre is the mean energy of the middle 80% of its filled states, over all its element's atoms, and its marks are the means around their 10% and 90% points. Its count includes its share of the bonds, so a formally empty shell has one too.", "What a shell has below the lowest energy that is counted, as in the 2s bands of N, O and F, is left out, so its count can be short.", "Energies are from the valence-band top, and states are counted down to −12 eV, or −17 for Bi 6s. A shell may have gaps between its marks, so its centre is a mean and needn't be a level. Weight in a distant band can pull a mark far out, and the centre too.", "The shares of the highest filled and the lowest empty state are means over any states that are degenerate with them. Those within 0.3 eV can differ, since a flatter band nearby can outweigh that state.", "The rest of the states lies in shells that aren't named, such as most elements' outer s, or in no orbital, as between the atoms. Most metals' empty p shells aren't projected on, so their neighbours' counts and shares take in part of that weight.", "These states are calculated without spin–orbit coupling, which would split Bi 6p.", "The remaining notes are on the crystal's structure and ground state.", "Nearly all the compounds of Fr from which the hull is built are copies of like elements' compounds, so a missing competing phase is likelier than usual.", "The gap of a halide in r²SCAN is typically 25 to 35% too narrow, by our tests.", "With spin–orbit coupling a gap in r²SCAN is usually too narrow, so it needn't be nearer the real one than the gap without."], "values": {"filled_shells": {"Bi 6s": {"electrons_per_atom": 0.9, "centre_eV": -7.34, "lower_mark_eV": -7.4, "upper_mark_eV": -7.3}, "Bi 6p": {"electrons_per_atom": 0.8, "centre_eV": -2.84, "lower_mark_eV": -3.2, "upper_mark_eV": -1.7}, "F 2p": {"electrons_per_atom": 5.6, "centre_eV": -0.95, "lower_mark_eV": -3.0, "upper_mark_eV": -0.2}}, "shares_within_0.3_eV_of_the_valence_band_top_percent": {"F 2p": 94, "the rest": 5}, "shares_within_0.3_eV_of_the_conduction_band_bottom_percent": {"F 2p": 51, "Bi 6s": 36, "the rest": 13}, "shares_of_the_highest_filled_state_percent": {"F 2p": 85, "the rest": 15}, "shares_of_the_lowest_empty_state_percent": {"F 2p": 48, "Bi 6s": 32, "the rest": 20}}, "structure": {"cell": {"a": 8.078, "c": 8.345}, "sites": [["Fr", "3a", 0, 0, 0], ["Bi", "3b", 0, 0, 0.5], ["F", "18f", 0.0473, 0.2198, 0.642]], "relaxed_in": "r²SCAN", "starting_structure": "a guess, made by putting other elements into another crystal's structure, with its cell estimated from like compounds, by learned potentials and a fit to DFT's volumes"}, "ground_state": {"method": "r²SCAN", "program": "our DFT code", "energy_above_hull_meV_per_atom": 0, "magnetic_order": "none"}, "run_times": {"this_property": ["Our DFT code, r²SCAN single point with density of states (8 atoms, 5×5×5 k-mesh, 11×11×11 k-mesh for the density of states): 6 s on 16 vCPUs (AMD EPYC)."]}}